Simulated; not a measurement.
{"property": "local vibrational modes of a defect", "host": "bixbyite In₂O₃", "formula": "In2O3", "defect": "an interstitial N", "symbol": "N_i", "charge": "+3", "space_group_of_the_host": "Ia-3", "series": ["Local modes of an interstitial atom in bixbyite In₂O₃", "Local modes of N_i in bixbyite In₂O₃, by charge", "Local modes of N_i(+3) across hosts"], "method": "Every value is calculated by DFT, and not measured, in the plane-wave PAW program VASP 6.6.1, and is in the meta-GGA r²SCAN unless it's under another method's name. The cell has 80 sites, on the lattice of r²SCAN in our DFT code, with one mean-value k-point, a cutoff of 500 eV and the PAW files In_d, N_GW_new and O_GW_new. Its charge has a uniform background, and its forces no correction for that. Each run began with a rough one in PBEsol, from neutral atoms, whose mismatch in charge can set off a BRMIX warning there. The form and spin that it starts from were the lowest at this charge in HSE06, in a search of many sites, shapes and spins in our DFT code, in which this charge is stable for some Fermi levels. That leaves out states whose carrier spreads into the host's bands. Such a search misses a lower form in about 4% of cases. r²SCAN relaxed that start, and moved the light atom (N#1) by ±0.02 Å along three axes. The other force constants began as the perfect supercell's in r²SCAN, with guessed springs for new bonds. Those that a local mode needs were then calculated, by further moves along it, until at least 95% of it lay along calculated moves. That analysis is by our own code. To compare methods, the screened hybrid HSE06 and the GGAs PBEsol and RPBE were each set to relax the defect in that cell, and to move it there along the highest of those modes, up to three (only the highest of a degenerate set), allowing for a small change in their shape. All keep that one lattice. Each method's own would change its values. There is no dispersion term, spin–orbit coupling, temperature or zero-point expansion of the lattice.", "lab_check": "For modes of heavier atoms, r²SCAN passed a check against 45 measured lines in semiconductors, with none in an oxide. It found no mode for one. Its harmonic values of the rest were 2.0% off on average and 9% at worst, and its changes between defects in one host were 8% off, with the right sign in 269 of the 270 that were over 3%. HSE06 was about 2% off, and PBEsol and RPBE 3 to 4% too low. Over both H and heavier atoms, 45 isotope shifts were 4.6% off. Most of the measured lines were read in abstracts, reviews and tables, and no mode in a gap of the host's bands was among them.", "known_error": "In 95 defects in oxides, nitrides and other crystals with wide gaps, a cell of about twice this size changed local modes by 0.5% on average and 2.6% at most, but for one that relaxed otherwise. A 2×2×2 k-mesh changed those of about 120 defects by 0.2% on average and 3% at most. Harder PAW files at 950 eV changed 115 defects' modes by 0.5% on average and 7% at most. Moving every atom changed three defects' by at most 0.2%. A mode near a band's edge can count as local in one cell and not in another, and one can be missed if it's weakly localised, above all in a gap, or if it lies mostly on a displaced neighbour. Under 1,000 cm⁻¹ HSE06's values, which come from its forces, are now and then rough. ", "definitions": "A local mode here lies outside the perfect crystal's phonon bands (over 1% above their top, or in a gap and 2.5% clear of them), and has at least 30% of its kinetic energy on the light atoms and their neighbours. The defect's other atoms may have modes of their own, which are given apart, and only where they were calculated and lie over 2% above the bands. The point group is that of the atoms within about 3 Å of the defect, to 0.05 Å. Modes that it makes degenerate are given as one, at their mean, since the cell's shape and its k-points can split them, and can lower the point group too. Wavenumbers are harmonic unless they're called anharmonic, and are for each element's commonest isotope. Whether a mode shows in infrared absorption or Raman scattering isn't calculated. A light atom's force constants and own wavenumbers are with every other atom held, along its three principal axes, and aren't lines of a spectrum. Its quartiles are those of the wavenumbers among which its kinetic energy along that axis is shared once all atoms move. Inside the host's bands these are rough, since they rest mostly on the perfect crystal's force constants, and are no sharp lines. A small v is a vacancy.", "notes": ["The perfect host's force constants were calculated with the PAW file In_d_GW in place of In_d.", "In the run with a net spin of 2 μB the energy stopped changing before the density was self-consistent, so that energy is rough."], "structure_in_r²SCAN": {"shape": "One N lies between the sites, with 2 O at 1.27 Å.", "point_group": "C2", "atoms_Å": {"N#1": "0.000 0.000 0.000", "O#2": "0.534 0.904 -0.711", "O#3": "-0.528 -0.905 -0.714"}, "largest_force_left_eV/Å": 0.008}, "electrons_in_r²SCAN": {"net_spin_μB": 0, "least_gap_within_one_spin_at_the_k_point_eV": 1.6, "energies_of_other_net_spins_above_it_unrelaxed_eV": {"2 μB": 1.9}}, "top_of_the_host's_phonon_bands_in_r²SCAN": "628 cm⁻¹, from the force constants of a perfect cell of 160 sites. Those lack the long-range field of the longest longitudinal optical waves, which may lie higher, or in a gap. Without that field a gap among the optical bands can also close, and a mode in it then isn't listed.", "local_modes": [{"r²SCAN_wavenumber_cm⁻¹": 1246, "degeneracy": 1, "lies": "98% above the host's phonon bands", "shares_of_its_kinetic_energy": {"N#1": 0.54, "O#3": 0.23, "O#2": 0.23}, "moves_for_a_longest_of_1": {"N#1": "0.00 0.01 1.00", "O#2": "0.21 0.36 -0.44", "O#3": "-0.21 -0.37 -0.44"}, "changes_of_bonds_with_those_moves": {"N#1–O#3": 1.17, "N#1–O#2": 1.15}, "direction_of_N#1's_move": "0° from a ⟨100⟩ direction", "isotopes_in_r²SCAN": [{"change": "¹⁵N in place of ¹⁴N at N#1", "wavenumber_cm⁻¹": 1224, "shift_cm⁻¹": -22.3}], "by_method_cm⁻¹": {"r²SCAN": 1246, "HSE06": 1385, "PBEsol": 1222, "RPBE": 1189}, "methods'_range_as_%_of_their_mean": 15.6}, {"r²SCAN_wavenumber_cm⁻¹": 1218, "degeneracy": 1, "lies": "94% above the host's phonon bands", "motion": "N#1 moves to and fro between O#3 and O#2, lengthening one distance as it shortens the other: an asymmetric stretch.", "shares_of_its_kinetic_energy": {"N#1": 0.62, "O#2": 0.19, "O#3": 0.18}, "moves_for_a_longest_of_1": {"N#1": "-0.50 -0.87 0.01", "O#2": "0.22 0.38 -0.28", "O#3": "0.21 0.37 0.27"}, "changes_of_bonds_with_those_moves": {"N#1–O#3": -1.33, "N#1–O#2": 1.35}, "direction_of_N#1's_move": "15° from a ⟨110⟩ direction", "isotopes_in_r²SCAN": [{"change": "¹⁵N in place of ¹⁴N at N#1", "wavenumber_cm⁻¹": 1193, "shift_cm⁻¹": -25.4}], "by_method_cm⁻¹": {"r²SCAN": 1218, "HSE06": 1367, "PBEsol": 1223, "RPBE": 1171}, "methods'_range_as_%_of_their_mean": 15.7}, {"r²SCAN_wavenumber_cm⁻¹": 867, "degeneracy": 1, "lies": "38% above the host's phonon bands", "shares_of_its_kinetic_energy": {"O#2": 0.43, "O#3": 0.43, "N#1": 0.14}, "moves_for_a_longest_of_1": {"N#1": "0.00 0.00 -0.60", "O#2": "0.47 0.83 0.31", "O#3": "-0.47 -0.83 0.31"}, "changes_of_bonds_with_those_moves": {"N#1–O#3": 0.27, "N#1–O#2": 0.27}, "isotopes_in_r²SCAN": [{"change": "¹⁵N in place of ¹⁴N at N#1", "wavenumber_cm⁻¹": 863, "shift_cm⁻¹": -4.2}], "by_method_cm⁻¹": {"r²SCAN": 867, "HSE06": 904, "PBEsol": 851, "RPBE": 831}, "methods'_range_as_%_of_their_mean": 8.5}], "light_atoms_in_r²SCAN": [{"atom": "N#1", "neighbours_Å": {"O#3": 1.268, "O#2": 1.268}, "angle_between_them_°": 112, "principal_axes": [{"axis": "0.00 0.01 1.00", "force_constant_eV/Å²": 50.1, "own_wavenumber_cm⁻¹": 986, "quartiles_cm⁻¹": [340, 1250, 1250]}, {"axis": "0.48 0.88 -0.01", "force_constant_eV/Å²": 48.2, "own_wavenumber_cm⁻¹": 968, "quartiles_cm⁻¹": [180, 1220, 1220]}, {"axis": "0.88 -0.48 0.01", "force_constant_eV/Å²": 8.81, "own_wavenumber_cm⁻¹": 414, "quartiles_cm⁻¹": [240, 460, 490]}]}], "bonds_by_method_Å": {"mean from N#1 to O#3 and O#2": {"r²SCAN": 1.268, "HSE06": 1.246, "PBEsol": 1.272, "RPBE": 1.282}}, "host_crystal": {"primitive_cell_Å": ["5.0785 5.0785 5.0785", "5.0785 -5.0785 -5.0785", "-5.0785 5.0785 -5.0785"], "supercell_matrices": {"80 sites": [[1, 0, 1], [0, 1, 1], [-1, -1, 0]]}}, "run_times": ["r²SCAN relaxation, force constants and local modes, in VASP, in the small cell (81 atoms): 3,128 s on 16 vCPUs (AMD EPYC).", "HSE06 relaxation and displacements, in VASP, in the small cell (81 atoms): 3,246 s on 32 vCPUs (Intel Xeon).", "PBEsol relaxation and displacements, in VASP, in the small cell (81 atoms): 752 s on 16 vCPUs (AMD EPYC).", "RPBE relaxation and displacements, in VASP, in the small cell (81 atoms): 916 s on 16 vCPUs (AMD EPYC).", "r²SCAN single point at another spin, in VASP, in the small cell (81 atoms): 272 s on 16 vCPUs (AMD EPYC)."]}